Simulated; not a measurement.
{"material": "P6₃/mmc Ti₂GaC(0001) on P-4m2 AlGaAs₂(112) [zincblende (110)]", "family": "metals on semiconductors and insulators", "design": {"substrate": "AlGaAs2", "film": "Ti2GaC", "fit": 1}, "method": "One abrupt interface between two stoichiometric slabs in vacuum, at 0 K, with the film strained to the substrate. Indices are on the axes of each space group's standard setting. Each crystal was relaxed beforehand in r²SCAN+rVV10 in VASP. The learned potential PET-MAD ranked its faces and endings, and with D3 chose the arrangement, and but for magnetic metals and some other magnets set the film's thinning and inner displacements and each slab's far face, which DFT holds as they are. r²SCAN+rVV10 in our DFT code (PAW, 480 eV, dipole correction) relaxed up to 6 Å on each side of the interface, and the same atoms of each slab alone, for up to three pairs of endings. The values are those of the pair with the highest work of separation less the cost of its two cuts, which is the potential's less what the bare slabs gain in DFT. Band edges are those of the unstrained bulk crystals in HSE06, plus any spin–orbit shift from r²SCAN in VASP, lined up by the atoms' potentials in each slab's middle, and followed to the interface along any field there.", "check_against_measurements": {"summary": "The barriers were compared with published measurements on 249 pairs, whatever face was measured and with a pair's two barriers related by its measured gap, and were 0.45 eV off for electrons and 0.53 for holes (root mean square), with the largest misses on wide gaps. Their differences between two substrates under one metal beat predicting none, though for electrons only narrowly without the gaps of over 5 eV, but those between two metals on one substrate didn't: they were 0.44 eV off against 0.38, though 70% of those measured at 0.2 eV or more had the right sign. The works were compared with those of 62 pairs, mostly from liquid drops on ceramics or glass and then raised by 28% (the median by which the solid metals' calculated surface energies exceed their liquids' measured surface tensions), and were 0.76 J/m² too high on average, most of all on nitrides, SiC and diamond, and their differences were worse than predicting none (1.04 against 0.54 J/m²). The dipole is unchecked. Where two metals' barriers were calculated to differ by 0.65 eV or more, the measured difference was typically a third of that, so a ranking of metals is the calculation's, and may not hold in real contacts. The 25 electron barriers that were calculated at 0.6 eV or less, with 1.5 eV or more for holes, were 0.5 eV too low on average. About a fifth of the library was added after this comparison: most of its magnets, ordered alloys and semimetals, every crystal of over 24 atoms, and those with Pr, Nd or a noble gas. Eleven electron barriers with those metals, seven of them Cr's, were then 0.77 eV off, or 0.43 without Cr on BN, which was 2.2 eV too low. Three more were stopped unfinished.", "properties": {"electron barrier": {"bar": "missed, with an error in a change of substrate of 0.63 eV, against a bar of 0.40 and 1.31 for predicting no change", "least_change_taken_as_resolved": "0.65 eV"}, "hole barrier": {"bar": "missed, with an error in a change of substrate of 0.80 eV, against a bar of 0.40 and 1.71 for predicting no change", "least_change_taken_as_resolved": "0.8 eV"}}, "failed": {"a barrier's change between two metals on one substrate": "an error of 0.44 eV, against a bar of 0.40 and 0.38 for predicting no change", "work of separation": "an error in a change of 1.04 J/m², against a bar of 0.45 and 0.54 for predicting no change"}}, "known_limit": "Against measurements of liquid metals on crystals with a gap, this method's works of separation did worse than predicting no change. They are those of ideal, clean faces, and can be many times the measured ones, above all on diamond, SiC and nitrides.", "warnings": ["AlGaAs₂ is a small ordered cell, which stands for a crystal whose mixed atoms are usually disordered. Its gap and band edges may differ from a random one's by a few tenths of an eV.", "Nothing tests how far the two crystals would react in time, or whether this interface could be grown. Other faces, endings or oxygen contents can give very different values."], "substrate": {"formula": "AlGaAs2", "space_group": "P-4m2", "lattice_lengths_A": [3.996, 3.996, 5.672], "face": "(112)", "cells_in_the_ending": 1, "outer_planes_before_relaxing": "AlGaAs₂, AlGaAs₂ at 2.0 Å", "on_the_relaxed_bare_face": "each element's outermost atom lies at a depth of 0.0 Å for As, 0.7 Å for Ga and 0.7 Å for Al", "hse06_gap_eV": 1.75, "r2scan_rvv10_gap_without_spin_orbit_coupling_eV": 1.46, "spin_orbit_coupling_included": true, "bare_ionisation_energy_eV": 5.47, "bare_electron_affinity_eV": 3.72}, "film": {"formula": "Ti2GaC", "space_group": "P6_3/mmc", "lattice_lengths_A": [3.064, 3.064, 13.316], "face": "(0001)", "cells_in_the_ending": 1, "outer_planes_before_relaxing": "Ti, C at 1.1 Å, Ti at 2.3 Å", "on_the_relaxed_bare_face": "each element's outermost atom lies at a depth of 0.0 Å for Ti, 1.1 Å for C and 4.4 Å for Ga", "note": "The lattice lengths are the unstrained crystal's, and the bare levels the strained film's.", "bare_work_function_eV": 4.82}, "fit": "11 cells of Ti₂GaC(0001) on 2 of AlGaAs₂(112), with [5-4-10] along [11-1], in 90.5 Å² and 176 atoms; the film is strained by +3.8% and −2.5% in the plane and −0.2% along its normal", "values": {"electron_barrier_eV": 0.71, "hole_barrier_eV": 1.04, "work_of_separation_J_per_m2": 3.05, "shortest_distance_across_A": 2.52, "interface_dipole_eV": 0.39}, "standard_errors": {}, "definitions": {"electron_barrier_eV": "The substrate's conduction edge less the Fermi level.", "hole_barrier_eV": "The Fermi level less the substrate's valence edge.", "work_of_separation_J_per_m2": "The energy to part the interface into two relaxed slabs, with the film still strained.", "shortest_distance_across_A": "The shortest distance between an atom of the substrate and one of the film.", "interface_dipole_eV": "How far joining raises the film's levels against the substrate's, from where a common vacuum level puts them."}, "search": ["the learned potential PET-MAD, with D3's dispersion, relaxed 64 placings of 2 pairs of endings, and has a work of separation of 3.14 J/m² for this one", "AlGaAs₂ ends, before relaxing and in one cell of its face, in AlGaAs₂, AlGaAs₂ at 2.0 Å", "Ti₂GaC ends, before relaxing and in one cell of its face, in Ti, C at 1.1 Å, Ti at 2.3 Å", "AlGaAs₂'s indices are on its ordered cell's axes, and its (112) is the (110) face of its parent zincblende"], "other_endings": [], "bonding": "shortest distance across 2.52 Å (Ti–As, the film's atom first); contacts within 1.17 times their covalent radii and 0.7 Å of both atoms' shortest: Ti–As 13.3 per nm² at 2.52–3.02 Å, Ti–Ga 6.6 per nm² at 2.56–3.03 Å, Ti–Al 6.6 per nm² at 2.74–3.05 Å", "structure": {"cell_A": [[0.0, 8.007, 0.0], [-11.302, 0.0, 0.0], [0.0, 0.0, 48.0]], "symbols": "As Ga Al As As Ga Al As As Ga Al As As Ga Al As As Ga Al As As Ga Al As As Ga Al As As Ga Al As As Ga Al As As Ga Al As As Ga Al As As Ga Al As As Ga Al As As Ga Al As As Ga Al As As Ga Al As As Ga Al As As Ga Al As As Ga Al As As Ga Al As As Ga Al As As Ga Al As Ga Ti C Ti Ga Ti C Ti Ga Ti C Ti Ga Ti C Ti Ga Ti C Ti Ga Ti C Ti Ga Ti C Ti Ga Ti C Ti Ga Ti C Ti Ga Ti C Ti Ga Ti C Ti Ga Ti C Ti Ga Ti C Ti Ga Ti C Ti Ga Ti C Ti Ga Ti C Ti Ga Ti C Ti Ga Ti C Ti Ga Ti C Ti Ga Ti C Ti Ga Ti C Ti Ga Ti C Ti", "substrate_atoms": 88, "positions_from_the_learned_potential_A": [[-1.61, 1.96, 7.29], [-6.07, 3.95, 7.97], [-6.07, 7.97, 7.96], [-1.58, 5.96, 7.3], [-4.23, 7.96, 9.53], [-2.81, 1.95, 9.45], [-2.81, 5.96, 9.42], [-4.23, 3.96, 9.55], [-1.45, 5.95, 11.49], [-5.67, 7.95, 11.54], [-5.66, 3.96, 11.54], [-1.43, 1.96, 11.51], [-4.24, 3.95, 13.52], [-2.83, 5.95, 13.52], [-2.83, 1.95, 13.52], [-4.24, 7.96, 13.52], [-1.41, 1.96, 15.52], [-5.65, 3.96, 15.52], [-5.65, 7.96, 15.52], [-1.41, 5.96, 15.53], [-4.24, 7.97, 17.52], [-2.83, 1.96, 17.53], [-2.83, 5.97, 17.53], [-4.24, 3.97, 17.53], [-1.41, 5.97, 19.53], [-5.65, 7.98, 19.53], [-5.65, 3.97, 19.53], [-1.41, 1.97, 19.53], [-4.24, 3.98, 21.53], [-2.83, 5.98, 21.53], [-2.83, 1.98, 21.53], [-4.24, 7.99, 21.53], [-1.37, 1.95, 23.53], [-5.67, 4.04, 23.48], [-5.74, 7.97, 23.46], [-1.37, 5.95, 23.53], [-4.27, 7.92, 25.37], [-2.94, 1.96, 25.37], [-2.73, 6.04, 25.53], [-4.21, 4.02, 25.41], [-1.38, 6.43, 27.62], [-5.2, 7.58, 27.56], [-5.32, 3.6, 27.52], [-2.33, 2.17, 27.72], [-7.26, 1.96, 7.29], [-0.42, 3.95, 7.97], [-0.42, 7.97, 7.96], [-7.23, 5.96, 7.3], [-9.88, 7.96, 9.53], [-8.46, 1.95, 9.45], [-8.46, 5.96, 9.42], [-9.88, 3.96, 9.55], [-7.1, 5.95, 11.49], [-0.02, 7.95, 11.54], [-0.01, 3.96, 11.54], [-7.08, 1.96, 11.51], [-9.89, 3.95, 13.52], [-8.48, 5.95, 13.52], [-8.48, 1.95, 13.52], [-9.89, 7.96, 13.52], [-7.06, 1.96, 15.52], [-11.3, 3.96, 15.52], [0.0, 7.96, 15.52], [-7.06, 5.96, 15.53], [-9.89, 7.97, 17.52], [-8.48, 1.96, 17.53], [-8.48, 5.97, 17.53], [-9.89, 3.97, 17.53], [-7.06, 5.97, 19.53], [0.0, 7.98, 19.53], [-11.3, 3.97, 19.53], [-7.06, 1.97, 19.53], [-9.89, 3.98, 21.53], [-8.48, 5.98, 21.53], [-8.48, 1.98, 21.53], [-9.89, 7.99, 21.53], [-7.05, 2.03, 23.54], [-11.25, 3.96, 23.55], [-11.28, 7.95, 23.51], [-7.15, 5.99, 23.58], [-9.84, 7.99, 25.49], [-8.45, 1.97, 25.54], [-8.49, 5.92, 25.66], [-9.97, 3.94, 25.68], [-6.98, 5.54, 27.62], [-10.89, 0.55, 27.6], [-0.3, 3.84, 27.56], [-7.22, 1.69, 27.68], [-2.5, 1.64, 40.71], [-3.87, 2.82, 38.59], [-2.16, 3.3, 37.44], [-2.5, 1.6, 36.3], [-3.86, 2.79, 34.15], [-2.48, 1.57, 31.97], [-2.14, 3.29, 30.88], [-3.84, 2.84, 29.76], [-4.56, 7.46, 40.71], [-5.93, 0.64, 38.59], [-4.21, 1.12, 37.44], [-4.56, 7.42, 36.3], [-5.91, 0.6, 34.15], [-4.54, 7.42, 31.96], [-4.19, 1.12, 30.82], [-5.94, 0.7, 29.78], [-3.53, 4.55, 40.71], [-4.9, 5.74, 38.59], [-3.19, 6.22, 37.44], [-3.53, 4.51, 36.3], [-4.89, 5.7, 34.15], [-3.53, 4.53, 31.98], [-3.2, 6.21, 30.77], [-4.96, 5.73, 29.68], [-7.64, 0.18, 40.71], [-9.01, 1.37, 38.59], [-7.3, 1.85, 37.44], [-7.64, 0.14, 36.3], [-8.99, 1.33, 34.15], [-7.64, 0.15, 32.0], [-7.3, 1.87, 30.91], [-9.0, 1.38, 29.72], [-6.61, 5.28, 40.71], [-7.98, 6.46, 38.59], [-6.27, 6.94, 37.44], [-6.61, 5.24, 36.3], [-7.97, 6.42, 34.15], [-6.6, 5.25, 32.0], [-6.28, 6.96, 30.84], [-7.99, 6.47, 29.77], [-5.59, 2.37, 40.71], [-6.95, 3.55, 38.59], [-5.24, 4.03, 37.44], [-5.58, 2.33, 36.3], [-6.94, 3.51, 34.15], [-5.57, 2.34, 32.0], [-5.25, 4.04, 30.87], [-6.95, 3.56, 29.7], [-10.72, 0.91, 40.71], [-0.79, 2.1, 38.59], [-10.38, 2.58, 37.44], [-10.72, 0.87, 36.3], [-0.78, 2.06, 34.15], [-10.72, 0.87, 32.0], [-10.35, 2.58, 30.88], [-0.72, 2.1, 29.7], [-9.7, 6.01, 40.71], [-11.06, 7.19, 38.59], [-9.35, 7.67, 37.44], [-9.69, 5.97, 36.3], [-11.05, 7.15, 34.15], [-9.7, 5.97, 32.0], [-9.36, 7.68, 30.86], [-11.09, 7.16, 29.76], [-8.67, 3.1, 40.71], [-10.04, 4.28, 38.59], [-8.32, 4.76, 37.44], [-8.67, 3.06, 36.3], [-10.02, 4.24, 34.15], [-8.65, 3.06, 32.0], [-8.31, 4.77, 30.87], [-10.03, 4.27, 29.8], [-1.48, 6.73, 40.71], [-2.84, 7.92, 38.59], [-1.13, 0.39, 37.44], [-1.47, 6.7, 36.3], [-2.83, 7.88, 34.15], [-1.5, 6.69, 31.97], [-1.14, 0.37, 30.81], [-2.84, 7.91, 29.61], [-0.45, 3.82, 40.71], [-1.82, 5.01, 38.59], [-0.1, 5.49, 37.44], [-0.45, 3.78, 36.3], [-1.8, 4.97, 34.15], [-0.45, 3.77, 32.02], [-0.11, 5.46, 30.87], [-1.78, 4.97, 29.71]], "relaxed_positions_A": [[-1.61, 1.96, 7.29], [-6.07, 3.95, 7.97], [-6.07, 7.97, 7.96], [-1.58, 5.96, 7.3], [-4.23, 7.96, 9.53], [-2.81, 1.95, 9.45], [-2.81, 5.96, 9.42], [-4.23, 3.96, 9.55], [-1.45, 5.95, 11.49], [-5.67, 7.95, 11.54], [-5.66, 3.96, 11.54], [-1.43, 1.96, 11.51], [-4.24, 3.95, 13.52], [-2.83, 5.95, 13.52], [-2.83, 1.95, 13.52], [-4.24, 7.96, 13.52], [-1.41, 1.96, 15.52], [-5.65, 3.96, 15.52], [-5.65, 7.96, 15.52], [-1.41, 5.96, 15.53], [-4.24, 7.97, 17.52], [-2.83, 1.96, 17.53], [-2.83, 5.97, 17.53], [-4.24, 3.97, 17.53], [-1.41, 5.97, 19.53], [-5.65, 7.98, 19.53], [-5.65, 3.97, 19.53], [-1.41, 1.97, 19.53], [-4.24, 3.98, 21.53], [-2.83, 5.98, 21.53], [-2.83, 1.98, 21.53], [-4.24, 7.99, 21.53], [-1.36, 1.96, 23.53], [-5.68, 4.05, 23.49], [-5.73, 7.96, 23.48], [-1.38, 5.95, 23.53], [-4.24, 7.92, 25.37], [-2.92, 1.98, 25.39], [-2.71, 6.03, 25.58], [-4.21, 4.03, 25.41], [-1.41, 6.51, 27.65], [-5.1, 7.66, 27.59], [-5.28, 3.57, 27.54], [-2.32, 2.2, 27.75], [-7.26, 1.96, 7.29], [-0.42, 3.95, 7.97], [-0.42, 7.97, 7.96], [-7.23, 5.96, 7.3], [-9.88, 7.96, 9.53], [-8.46, 1.95, 9.45], [-8.46, 5.96, 9.42], [-9.88, 3.96, 9.55], [-7.1, 5.95, 11.49], [-0.02, 7.95, 11.54], [-0.01, 3.96, 11.54], [-7.08, 1.96, 11.51], [-9.89, 3.95, 13.52], [-8.48, 5.95, 13.52], [-8.48, 1.95, 13.52], [-9.89, 7.96, 13.52], [-7.06, 1.96, 15.52], [-11.3, 3.96, 15.52], [0.0, 7.96, 15.52], [-7.06, 5.96, 15.53], [-9.89, 7.97, 17.52], [-8.48, 1.96, 17.53], [-8.48, 5.97, 17.53], [-9.89, 3.97, 17.53], [-7.06, 5.97, 19.53], [0.0, 7.98, 19.53], [-11.3, 3.97, 19.53], [-7.06, 1.97, 19.53], [-9.89, 3.98, 21.53], [-8.48, 5.98, 21.53], [-8.48, 1.98, 21.53], [-9.89, 7.99, 21.53], [-7.05, 2.03, 23.53], [-11.25, 3.97, 23.55], [-11.28, 7.95, 23.53], [-7.15, 5.98, 23.59], [-9.81, 7.98, 25.47], [-8.45, 1.98, 25.54], [-8.46, 5.92, 25.71], [-9.97, 3.96, 25.66], [-6.91, 5.54, 27.65], [-10.71, 0.48, 27.65], [-0.26, 3.86, 27.57], [-7.28, 1.69, 27.72], [-2.52, 1.62, 40.75], [-3.89, 2.8, 38.62], [-2.18, 3.28, 37.48], [-2.52, 1.58, 36.34], [-3.88, 2.76, 34.19], [-2.51, 1.56, 31.99], [-2.17, 3.27, 30.89], [-3.87, 2.84, 29.78], [-4.58, 7.44, 40.75], [-5.94, 0.62, 38.62], [-4.23, 1.1, 37.48], [-4.57, 7.4, 36.34], [-5.93, 0.58, 34.19], [-4.57, 7.41, 31.97], [-4.22, 1.12, 30.85], [-5.96, 0.71, 29.78], [-3.55, 4.53, 40.75], [-4.92, 5.72, 38.62], [-3.2, 6.2, 37.48], [-3.55, 4.49, 36.34], [-4.9, 5.68, 34.19], [-3.55, 4.52, 32.0], [-3.21, 6.2, 30.78], [-4.97, 5.71, 29.69], [-7.66, 0.16, 40.75], [-9.03, 1.35, 38.62], [-7.31, 1.83, 37.48], [-7.66, 0.12, 36.34], [-9.01, 1.31, 34.19], [-7.67, 0.15, 32.01], [-7.32, 1.87, 30.92], [-9.03, 1.38, 29.75], [-6.63, 5.26, 40.75], [-8.0, 6.44, 38.62], [-6.29, 6.92, 37.48], [-6.63, 5.22, 36.34], [-7.99, 6.4, 34.19], [-6.62, 5.25, 32.01], [-6.31, 6.95, 30.83], [-8.05, 6.46, 29.76], [-5.61, 2.35, 40.75], [-6.97, 3.53, 38.62], [-5.26, 4.01, 37.48], [-5.6, 2.31, 36.34], [-6.96, 3.49, 34.19], [-5.6, 2.34, 32.03], [-5.28, 4.05, 30.9], [-6.96, 3.56, 29.73], [-10.74, 0.89, 40.75], [-0.81, 2.08, 38.62], [-10.4, 2.56, 37.48], [-10.74, 0.85, 36.34], [-0.79, 2.04, 34.19], [-10.75, 0.85, 32.02], [-10.38, 2.57, 30.91], [-0.75, 2.1, 29.73], [-9.72, 5.99, 40.75], [-11.08, 7.17, 38.62], [-9.37, 7.65, 37.48], [-9.71, 5.95, 36.34], [-11.07, 7.13, 34.19], [-9.72, 5.97, 32.03], [-9.39, 7.68, 30.89], [-11.09, 7.13, 29.78], [-8.69, 3.07, 40.75], [-10.05, 4.26, 38.62], [-8.34, 4.74, 37.48], [-8.68, 3.04, 36.34], [-10.04, 4.22, 34.19], [-8.67, 3.06, 32.03], [-8.33, 4.77, 30.89], [-10.04, 4.26, 29.82], [-1.5, 6.71, 40.75], [-2.86, 7.9, 38.62], [-1.15, 0.37, 37.48], [-1.49, 6.68, 36.34], [-2.85, 7.86, 34.19], [-1.53, 6.67, 31.98], [-1.15, 0.36, 30.82], [-2.87, 7.9, 29.63], [-0.47, 3.8, 40.75], [-1.83, 4.99, 38.62], [-0.12, 5.47, 37.48], [-0.46, 3.76, 36.34], [-1.82, 4.95, 34.19], [-0.47, 3.76, 32.04], [-0.14, 5.44, 30.89], [-1.81, 4.94, 29.7]], "largest_force_eV_per_A": 0.061}, "run_times": ["structure search with the learned potential PET-MAD and D3 (176 atoms): 467 s on 16 vCPUs (AMD EPYC).", "r²SCAN+rVV10 potentials and edges of a bulk crystal in our DFT code (4 atoms): 7 s on 16 vCPUs (Intel Xeon).", "HSE06 band edges of a bulk crystal in our DFT code (4 atoms): 9 s on 16 vCPUs (AMD EPYC).", "r²SCAN+rVV10 relaxation of a slab in our DFT code, 3 runs (88 to 176 atoms): 96 to 592 s each on 16 vCPUs (AMD EPYC).", "r²SCAN+rVV10 single point of a slab in our DFT code (176 atoms): 329 s on 60 vCPUs (Intel Xeon).", "r²SCAN+rVV10 single point of a slab in our DFT code, 2 runs (88 atoms): 110 to 124 s each on 16 vCPUs (AMD EPYC)."]}